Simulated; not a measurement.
{"formula": "Sr7CaPt2O12", "space_group": "R32", "property": "effective masses", "method": {"name": "r²SCAN without spin–orbit coupling or phonons, as the bare bands' conductivity masses, averaged over each edge's carriers at 300 K", "program": "The DFT code and BoltzTraP2 26.3.1"}, "notes": ["A carrier's mass is the harmonic mean over directions.", "The distance to the next band is the least at one k-point, among the states within 0.1 eV of the edge.", "The remaining notes are on the crystal's structure and ground state.", "In our tests on compounds of Rh, Ir, Pd, Pt or Au with oxygen or a halogen, the gap in r²SCAN was typically 30 to 50% narrower than HSE06's, which may itself be too wide."], "caution": "Some of these results are doubtful; see the notes after them.", "values": {"electron_mass_mₑ": 3.8, "electron_masses_by_direction_mₑ": {"in the ab plane": 4.1, "along c": 3.4}, "electron_density_of_states_mass_mₑ": 13, "effective_density_of_conduction_states_at_300_K_per_cm3": 1.2e+21, "conduction_bottom_at": "Γ", "distance_to_the_next_conduction_band_eV": 0.0, "hole_mass_mₑ": 2.4, "hole_masses_by_direction_mₑ": {"in the ab plane": 3.0, "along c": 1.8}, "hole_density_of_states_mass_mₑ": 2.4, "effective_density_of_valence_states_at_300_K_per_cm3": 9.5e+19, "valence_top_at": "Γ", "distance_to_the_next_valence_band_eV": 0.05}, "structure": {"cell": {"a": 9.743, "c": 11.711}, "sites": [["Sr", "3a", 0, 0, 0], ["Sr", "9d", 0.3672, 0, 0], ["Sr", "9e", 0.635, 0, 0.5], ["Ca", "3b", 0, 0, 0.5], ["Pt", "6c", 0, 0, 0.2536], ["O", "18f", 0.0256, 0.1838, 0.1513], ["O", "18f", 0.0254, 0.8441, 0.6425]], "relaxed_in": "r²SCAN", "starting_structure": "a guess, made by putting other elements into another crystal's structure, and relaxing or resizing it with learned potentials"}, "ground_state": {"method": "r²SCAN", "program": "dft", "energy_above_hull_meV_per_atom": 2, "magnetic_order": "none"}, "notes_on_the_results": {"notes": ["Two bands meet at the conduction bottom."], "on_the_method": {"known_error": "We have no test on bands as narrow as its electrons', whose masses depend strongly on the functional, and whose real carriers often hop as small polarons."}}, "run_times": {"this_property": ["r²SCAN single point with band energies, 5 runs (22 atoms, 32 k-points): from 13 s (bands at 28 k-points) to 83 s (bands at 320 k-points) on 16 vCPUs (AMD EPYC), summing to 4.0 min.", "r²SCAN single point with band energies, 2 runs (22 atoms, 32 k-points): 17 s (bands at 1 k-point) and 19 s (bands at 6 k-points) on 4 vCPUs (AMD EPYC).", "BoltzTraP2, band interpolation and Boltzmann transport (22 atoms, 10 bands, 437 irreducible k-points): 13 s on 4 vCPUs (Intel Xeon).", "Together these used 67 vCPU-minutes."]}}